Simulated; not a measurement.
{"material": "C2/c Cu₆Sn₅(001) on F-43m LuNiSb(110)", "family": "metals on semiconductors and insulators", "design": {"substrate": "LuNiSb", "film": "Cu6Sn5", "fit": 1}, "method": "One abrupt interface between two stoichiometric slabs in vacuum, at 0 K, with the film strained to the substrate. Indices are on the axes of each space group's standard setting. Each crystal was relaxed beforehand in r²SCAN+rVV10 in VASP. The learned potential PET-MAD ranked its faces and endings, and with D3 chose the arrangement, and but for magnetic metals and some other magnets set the film's thinning and inner displacements and each slab's far face, which DFT holds as they are. r²SCAN+rVV10 in our DFT code (PAW, 480 eV, dipole correction) relaxed up to 6 Å on each side of the interface, and the same atoms of each slab alone, for up to three pairs of endings. The values are those of the pair with the highest work of separation less the cost of its two cuts, which is the potential's less what the bare slabs gain in DFT. Band edges are those of the unstrained bulk crystals in HSE06, plus any spin–orbit shift from r²SCAN in VASP, lined up by the atoms' potentials in each slab's middle, and followed to the interface along any field there.", "check_against_measurements": {"summary": "The barriers were compared with published measurements on 249 pairs, whatever face was measured and with a pair's two barriers related by its measured gap, and were 0.45 eV off for electrons and 0.53 for holes (root mean square), with the largest misses on wide gaps. Their differences between two substrates under one metal beat predicting none, though for electrons only narrowly without the gaps of over 5 eV, but those between two metals on one substrate didn't: they were 0.44 eV off against 0.38, though 70% of those measured at 0.2 eV or more had the right sign. The works were compared with those of 62 pairs, mostly from liquid drops on ceramics or glass and then raised by 28% (the median by which the solid metals' calculated surface energies exceed their liquids' measured surface tensions), and were 0.76 J/m² too high on average, most of all on nitrides, SiC and diamond, and their differences were worse than predicting none (1.04 against 0.54 J/m²). The dipole is unchecked. Where two metals' barriers were calculated to differ by 0.65 eV or more, the measured difference was typically a third of that, so a ranking of metals is the calculation's, and may not hold in real contacts. The 25 electron barriers that were calculated at 0.6 eV or less, with 1.5 eV or more for holes, were 0.5 eV too low on average. About a fifth of the library was added after this comparison: most of its magnets, ordered alloys and semimetals, every crystal of over 24 atoms, and those with Pr, Nd or a noble gas. Eleven electron barriers with those metals, seven of them Cr's, were then 0.77 eV off, or 0.43 without Cr on BN, which was 2.2 eV too low. Three more were stopped unfinished.", "properties": {"electron barrier": {"bar": "missed, with an error in a change of substrate of 0.63 eV, against a bar of 0.40 and 1.31 for predicting no change", "least_change_taken_as_resolved": "0.65 eV"}, "hole barrier": {"bar": "missed, with an error in a change of substrate of 0.80 eV, against a bar of 0.40 and 1.71 for predicting no change", "least_change_taken_as_resolved": "0.8 eV"}}, "failed": {"a barrier's change between two metals on one substrate": "an error of 0.44 eV, against a bar of 0.40 and 0.38 for predicting no change", "work of separation": "an error in a change of 1.04 J/m², against a bar of 0.45 and 0.54 for predicting no change"}}, "known_limit": "Against measurements of liquid metals on crystals with a gap, this method's works of separation did worse than predicting no change. They are those of ideal, clean faces, and can be many times the measured ones, above all on diamond, SiC and nitrides. Where our DFT code holds a lanthanide's 4f shell in the core, it uses pslibrary's PAW files with an added f projector. That projector was set by agreement with VASP, so a repeat in VASP isn't wholly independent.", "warnings": ["The 4f electrons of Lu are held in the core, as for a trivalent atom, by pslibrary's PAW files with an added f projector that was set by agreement with VASP.", "Nothing tests how far the two crystals would react in time, or whether this interface could be grown. Other faces, endings or oxygen contents can give very different values."], "caution": "Some of these results are doubtful; see the notes after them.", "substrate": {"formula": "LuNiSb", "space_group": "F-43m", "lattice_lengths_A": [6.199, 6.199, 6.199], "face": "(110)", "cells_in_the_ending": 1, "outer_planes_before_relaxing": "LuNiSb, LuNiSb at 2.2 Å", "on_the_relaxed_bare_face": "each element's outermost atom lies at a depth of 0.0 Å for Sb, 0.1 Å for Lu and 0.3 Å for Ni", "hse06_gap_eV": 0.34, "r2scan_rvv10_gap_without_spin_orbit_coupling_eV": 0.32, "spin_orbit_coupling_included": true, "bare_ionisation_energy_eV": 3.82, "bare_electron_affinity_eV": 3.48}, "film": {"formula": "Cu6Sn5", "space_group": "C2/c", "lattice_lengths_A": [10.944, 7.237, 9.824], "face": "(001)", "cells_in_the_ending": 1, "outer_planes_before_relaxing": "Cu, Sn at 0.3 Å, Cu at 0.9 Å, CuSn at 1.4 Å", "on_the_relaxed_bare_face": "each element's outermost atom lies at a depth of 0.0 Å for Sn and 0.1 Å for Cu", "note": "The lattice lengths are the unstrained crystal's, and the bare levels the strained film's.", "bare_work_function_eV": 4.49}, "fit": "2 cells of Cu₆Sn₅(001) on 3 of LuNiSb(110), with [010] along [1-1-2], in 81.5 Å² and 165 atoms; the film is strained by +4.9% and −1.9% in the plane and −1.4% along its normal", "values": {"electron_barrier_eV": 0.37, "hole_barrier_eV": -0.02, "work_of_separation_J_per_m2": 1.83, "shortest_distance_across_A": 2.47, "interface_dipole_eV": 0.65}, "standard_errors": {"electron_barrier_eV": 0.2, "hole_barrier_eV": 0.2, "interface_dipole_eV": 0.2, "shortest_distance_across_A": 0.06}, "definitions": {"electron_barrier_eV": "The substrate's conduction edge less the Fermi level.", "hole_barrier_eV": "The Fermi level less the substrate's valence edge.", "work_of_separation_J_per_m2": "The energy to part the interface into two relaxed slabs, with the film still strained.", "shortest_distance_across_A": "The shortest distance between an atom of the substrate and one of the film.", "interface_dipole_eV": "How far joining raises the film's levels against the substrate's, from where a common vacuum level puts them.", "standard_errors": "Rough allowances for tied endings, a field in a slab, charge in r²SCAN's bands or a semimetal's gap on the k-mesh. They aren't statistical, and leave out the method's own error."}, "search": ["the learned potential PET-MAD, with D3's dispersion, relaxed 96 placings of 3 pairs of endings, and has a work of separation of 2.02 J/m² for this one", "LuNiSb ends, before relaxing and in one cell of its face, in LuNiSb, LuNiSb at 2.2 Å", "Cu₆Sn₅ ends, before relaxing and in one cell of its face, in Cu, Sn at 0.3 Å, Cu at 0.9 Å, CuSn at 1.4 Å"], "other_endings": ["in the same DFT with Cu₆Sn₅ ending in Cu, CuSn at 0.9 Å, Sn at 1.3 Å, Cu at 2.1 Å, which ranks 0.03 J/m² behind: electron barrier 0.35 eV, hole barrier −0.01 eV, dipole +0.60 eV and work of separation 1.83 J/m², with a bare work function of 4.43 eV for Cu₆Sn₅ and Cu–Ni nearest across (its joined cell's furthest atom, of Cu, moved 0.68 Å; less sure, for charge in r²SCAN's own bands and a negative barrier)", "in the same DFT with Cu₆Sn₅ ending in CuSn, Sn at 0.6 Å, Cu at 1.3 Å, Sn at 1.7 Å, which ranks 0.18 J/m² behind: electron barrier 0.40 eV, hole barrier −0.06 eV, dipole +0.64 eV and work of separation 1.64 J/m², with a bare work function of 4.52 eV for Cu₆Sn₅ and Sn–Ni nearest across (its joined cell's furthest atom, of Sn, moved 0.59 Å; less sure, for charge in r²SCAN's own bands and a negative barrier)", "another pair of endings ties with the first, in this ranking or in the potential's alone, so its values could have come first"], "bonding": "shortest distance across 2.47 Å (Cu–Ni, the film's atom first); contacts within 1.17 times their covalent radii and 0.7 Å of both atoms' shortest: Cu–Ni 4.9 per nm² at 2.47–2.75 Å, Sn–Ni 2.5 per nm² at 2.51–2.53 Å, Cu–Sb 3.7 per nm² at 2.54–3.08 Å, Cu–Lu 6.1 per nm² at 2.84–3.44 Å, Sn–Lu 3.7 per nm² at 2.92–3.41 Å, Sn–Sb 1.2 per nm² at 3.24 Å", "structure": {"cell_A": [[4.383, 6.199, 0.0], [-8.766, 6.199, 0.0], [0.0, 0.0, 50.4]], "symbols": "Lu Ni Sb Lu Ni Sb Lu Ni Sb Lu Ni Sb Lu Ni Sb Lu Ni Sb Lu Ni Sb Lu Ni Sb Lu Ni Sb Lu Ni Sb Lu Ni Sb Lu Ni Sb Lu Ni Sb Lu Ni Sb Lu Ni Sb Lu Ni Sb Lu Ni Sb Lu Ni Sb Lu Ni Sb Lu Ni Sb Lu Ni Sb Lu Ni Sb Lu Ni Sb Lu Ni Sb Lu Ni Sb Lu Ni Sb Lu Ni Sb Lu Ni Sb Lu Ni Sb Lu Ni Sb Lu Ni Sb Lu Ni Sb Lu Ni Sb Sn Cu Sn Cu Sn Cu Cu Sn Cu Sn Cu Sn Cu Sn Cu Sn Cu Cu Sn Cu Sn Cu Sn Cu Sn Cu Sn Cu Cu Sn Cu Sn Cu Sn Cu Sn Cu Sn Cu Cu Sn Cu Sn Cu Sn Cu Sn Cu Sn Cu Cu Sn Cu Sn Cu Sn Cu Sn Cu Sn Cu Cu Sn Cu Sn Cu", "substrate_atoms": 99, "positions_from_the_learned_potential_A": [[-4.38, 6.21, 6.79], [-2.19, 10.8, 6.94], [-4.38, 9.32, 6.71], [-2.19, 9.29, 8.97], [-4.38, 7.73, 9.0], [-2.19, 6.21, 8.98], [-4.38, 6.19, 11.18], [-2.19, 10.85, 11.18], [-4.38, 9.29, 11.18], [-2.19, 9.3, 13.37], [-4.38, 7.75, 13.37], [-2.19, 6.2, 13.37], [-4.38, 12.4, 15.56], [-2.19, 10.85, 15.56], [-4.38, 9.3, 15.56], [-2.19, 9.3, 17.75], [-4.38, 7.75, 17.75], [-2.19, 6.2, 17.75], [-4.38, 6.2, 19.94], [-2.19, 10.85, 19.94], [-4.38, 9.3, 19.94], [-2.19, 9.3, 22.13], [-4.38, 7.75, 22.13], [-2.19, 6.2, 22.13], [-4.33, 6.2, 24.3], [-2.18, 10.83, 24.3], [-4.34, 9.3, 24.34], [-2.17, 9.39, 26.68], [-4.33, 7.75, 26.5], [-2.2, 6.21, 26.62], [-4.75, 6.11, 28.73], [-2.21, 10.47, 29.48], [-4.43, 9.2, 28.72], [0.0, 0.01, 6.79], [2.19, 4.6, 6.94], [-0.0, 3.12, 6.71], [-6.57, 9.29, 8.97], [-0.0, 1.53, 9.0], [-6.57, 6.21, 8.98], [-4.38, 12.39, 11.18], [2.19, 4.65, 11.18], [-0.0, 3.09, 11.18], [-6.57, 9.3, 13.37], [0.0, 1.55, 13.37], [-6.57, 6.2, 13.37], [-0.0, 6.2, 15.56], [2.19, 4.65, 15.56], [0.0, 3.1, 15.56], [-6.57, 9.3, 17.75], [0.0, 1.55, 17.75], [-6.57, 6.2, 17.75], [0.0, 0.0, 19.94], [2.19, 4.65, 19.94], [0.0, 3.1, 19.94], [-6.57, 9.3, 22.13], [-0.0, 1.55, 22.13], [-6.57, 6.2, 22.13], [4.35, 6.19, 24.3], [2.18, 4.66, 24.3], [-0.02, 3.11, 24.31], [-6.56, 9.31, 26.46], [-0.02, 1.57, 26.44], [-6.54, 6.29, 26.31], [-8.51, 6.07, 28.52], [2.23, 4.61, 28.59], [0.02, 3.13, 28.63], [0.0, 6.21, 6.79], [-2.19, 4.6, 6.94], [-4.38, 3.12, 6.71], [-2.19, 3.09, 8.97], [-0.0, 7.73, 9.0], [2.19, 6.21, 8.98], [-0.0, 6.19, 11.18], [-2.19, 4.65, 11.18], [-0.0, 9.29, 11.18], [-2.19, 3.1, 13.37], [-0.0, 7.75, 13.37], [2.19, 6.2, 13.37], [-4.38, 6.2, 15.56], [-2.19, 4.65, 15.56], [-0.0, 9.3, 15.56], [-2.19, 3.1, 17.75], [-0.0, 7.75, 17.75], [2.19, 6.2, 17.75], [0.0, 6.2, 19.94], [-2.19, 4.65, 19.94], [-0.0, 9.3, 19.94], [-2.19, 3.1, 22.13], [0.0, 7.75, 22.13], [2.19, 6.2, 22.13], [-0.02, 6.2, 24.36], [-2.19, 4.65, 24.33], [-0.03, 9.29, 24.35], [-2.23, 3.09, 26.52], [-0.04, 7.72, 26.6], [2.18, 6.21, 26.56], [0.02, 6.17, 28.99], [-2.21, 4.61, 28.66], [0.01, 9.23, 28.8], [3.65, 5.43, 43.69], [-2.48, 7.99, 43.24], [0.19, 4.57, 43.36], [-4.38, 9.39, 42.45], [-0.05, 7.84, 42.35], [2.37, 4.35, 41.56], [-2.1, 9.29, 41.12], [2.82, 7.07, 41.13], [0.49, 5.7, 40.73], [-1.91, 4.59, 40.17], [-1.28, 7.23, 39.85], [1.52, 3.65, 39.05], [-3.13, 8.54, 38.81], [1.02, 7.18, 38.54], [-4.94, 9.87, 37.77], [-2.13, 6.33, 37.45], [2.01, 5.14, 36.87], [-1.94, 1.56, 36.41], [-0.36, 3.78, 36.42], [0.13, 6.47, 35.97], [-3.98, 2.96, 35.4], [-1.88, 7.69, 35.05], [2.43, 6.24, 34.34], [-3.76, 8.95, 34.04], [-1.22, 5.39, 33.91], [-5.62, 10.21, 33.02], [-1.4, 8.99, 32.73], [0.98, 5.19, 32.43], [-1.04, 3.92, 31.59], [1.54, 8.01, 31.69], [-0.7, 6.73, 31.69], [2.97, 5.41, 30.85], [-2.33, 8.17, 30.34], [-2.92, 5.43, 43.69], [-0.29, 1.79, 43.24], [-6.38, 4.57, 43.36], [-2.19, 3.19, 42.45], [-6.63, 7.84, 42.35], [-4.21, 4.35, 41.56], [0.09, 3.09, 41.12], [-3.75, 7.07, 41.13], [-6.08, 5.7, 40.73], [-4.1, 10.79, 40.17], [-7.86, 7.23, 39.85], [-5.06, 3.65, 39.05], [-0.94, 2.34, 38.81], [-5.56, 7.18, 38.54], [-2.75, 3.67, 37.77], [0.06, 0.13, 37.45], [-4.57, 5.14, 36.87], [-4.13, 7.76, 36.41], [-2.55, 9.98, 36.42], [-6.44, 6.47, 35.97], [-6.17, 9.16, 35.39], [0.32, 1.49, 35.08], [-4.31, 6.24, 34.25], [-1.57, 2.72, 34.03], [-7.62, 5.52, 33.73], [-3.42, 4.08, 33.01], [0.92, 2.48, 32.65], [-5.34, 5.15, 31.67], [-3.49, 10.22, 31.57], [-4.99, 7.9, 31.64], [-7.26, 6.41, 31.03], [-2.83, 5.61, 30.89], [-0.45, 1.66, 30.64]], "relaxed_positions_A": [[-4.38, 6.21, 6.79], [-2.19, 10.8, 6.94], [-4.38, 9.32, 6.71], [-2.19, 9.29, 8.97], [-4.38, 7.73, 9.0], [-2.19, 6.21, 8.98], [-4.38, 6.19, 11.18], [-2.19, 10.85, 11.18], [-4.38, 9.29, 11.18], [-2.19, 9.3, 13.37], [-4.38, 7.75, 13.37], [-2.19, 6.2, 13.37], [-4.38, 12.4, 15.56], [-2.19, 10.85, 15.56], [-4.38, 9.3, 15.56], [-2.19, 9.3, 17.75], [-4.38, 7.75, 17.75], [-2.19, 6.2, 17.75], [-4.38, 6.2, 19.94], [-2.19, 10.85, 19.94], [-4.38, 9.3, 19.94], [-2.19, 9.3, 22.13], [-4.38, 7.75, 22.13], [-2.19, 6.2, 22.13], [-4.34, 6.19, 24.3], [-2.18, 10.83, 24.31], [-4.35, 9.3, 24.33], [-2.17, 9.35, 26.64], [-4.35, 7.75, 26.49], [-2.2, 6.21, 26.57], [-4.7, 6.11, 28.72], [-2.21, 10.47, 29.45], [-4.43, 9.22, 28.7], [0.0, 0.01, 6.79], [2.19, 4.6, 6.94], [-0.0, 3.12, 6.71], [-6.57, 9.29, 8.97], [-0.0, 1.53, 9.0], [-6.57, 6.21, 8.98], [-4.38, 12.39, 11.18], [2.19, 4.65, 11.18], [-0.0, 3.09, 11.18], [-6.57, 9.3, 13.37], [0.0, 1.55, 13.37], [-6.57, 6.2, 13.37], [0.0, 6.2, 15.56], [2.19, 4.65, 15.56], [0.0, 3.1, 15.56], [-6.57, 9.3, 17.75], [0.0, 1.55, 17.75], [-6.57, 6.2, 17.75], [0.0, 0.0, 19.94], [2.19, 4.65, 19.94], [0.0, 3.1, 19.94], [-6.57, 9.3, 22.13], [0.0, 1.55, 22.13], [-6.57, 6.2, 22.13], [4.36, 6.19, 24.29], [2.19, 4.66, 24.3], [-0.01, 3.11, 24.3], [-6.57, 9.3, 26.45], [-0.01, 1.56, 26.45], [-6.56, 6.27, 26.33], [-8.55, 6.09, 28.53], [2.24, 4.6, 28.58], [0.02, 3.14, 28.63], [0.0, 6.21, 6.79], [-2.19, 4.6, 6.94], [-4.38, 3.12, 6.71], [-2.19, 3.09, 8.97], [-0.0, 7.73, 9.0], [2.19, 6.21, 8.98], [-0.0, 6.19, 11.18], [-2.19, 4.65, 11.18], [-0.0, 9.29, 11.18], [-2.19, 3.1, 13.37], [0.0, 7.75, 13.37], [2.19, 6.2, 13.37], [-4.38, 6.2, 15.56], [-2.19, 4.65, 15.56], [0.0, 9.3, 15.56], [-2.19, 3.1, 17.75], [0.0, 7.75, 17.75], [2.19, 6.2, 17.75], [0.0, 6.2, 19.94], [-2.19, 4.65, 19.94], [0.0, 9.3, 19.94], [-2.19, 3.1, 22.13], [0.0, 7.75, 22.13], [2.19, 6.2, 22.13], [-0.01, 6.2, 24.35], [-2.19, 4.65, 24.32], [-0.02, 9.29, 24.34], [-2.21, 3.09, 26.49], [-0.02, 7.72, 26.58], [2.18, 6.2, 26.54], [0.02, 6.18, 28.94], [-2.21, 4.63, 28.59], [0.04, 9.26, 28.77], [3.63, 5.42, 43.72], [-2.51, 7.98, 43.27], [0.16, 4.56, 43.4], [-4.41, 9.38, 42.48], [-0.08, 7.83, 42.38], [2.34, 4.35, 41.6], [-2.13, 9.28, 41.15], [2.79, 7.06, 41.16], [0.46, 5.69, 40.76], [-1.94, 4.58, 40.2], [-1.31, 7.22, 39.88], [1.49, 3.64, 39.08], [-3.15, 8.53, 38.84], [0.99, 7.17, 38.57], [-4.97, 9.86, 37.8], [-2.16, 6.32, 37.48], [1.98, 5.14, 36.9], [-1.96, 1.55, 36.44], [-0.39, 3.77, 36.45], [0.1, 6.46, 36.01], [-4.0, 2.95, 35.42], [-1.9, 7.69, 35.08], [2.43, 6.23, 34.37], [-3.76, 8.97, 34.07], [-1.25, 5.4, 33.93], [-5.61, 10.2, 33.02], [-1.4, 8.93, 32.72], [0.98, 5.16, 32.49], [-1.02, 3.91, 31.67], [1.51, 8.08, 31.55], [-0.66, 6.68, 31.67], [2.91, 5.44, 30.85], [-2.37, 8.16, 30.36], [-2.95, 5.42, 43.72], [-0.32, 1.78, 43.27], [-6.41, 4.56, 43.4], [-2.22, 3.18, 42.48], [-6.66, 7.83, 42.38], [-4.24, 4.35, 41.6], [0.06, 3.08, 41.15], [-3.78, 7.06, 41.16], [-6.11, 5.69, 40.76], [-4.13, 10.78, 40.2], [-7.88, 7.22, 39.88], [-5.08, 3.64, 39.08], [-0.96, 2.33, 38.84], [-5.58, 7.17, 38.57], [-2.78, 3.66, 37.8], [0.04, 0.12, 37.48], [-4.6, 5.14, 36.9], [-4.16, 7.75, 36.44], [-2.58, 9.97, 36.45], [-6.47, 6.46, 36.01], [-6.18, 9.16, 35.39], [0.3, 1.48, 35.12], [-4.32, 6.24, 34.27], [-1.58, 2.71, 34.06], [-7.67, 5.52, 33.75], [-3.44, 4.07, 33.02], [0.95, 2.45, 32.68], [-5.31, 5.09, 31.58], [-3.44, 10.26, 31.58], [-4.95, 7.9, 31.61], [-7.24, 6.43, 31.02], [-2.79, 5.59, 30.87], [-0.44, 1.66, 30.65]], "largest_force_eV_per_A": 0.039}, "notes_on_the_results": {"warnings": ["The Fermi level has reached r²SCAN's own valence band, whose carriers hold it back, so the barriers are less sure. The edges are read just behind the relaxed atoms.", "A negative barrier's size isn't reliable, since the edges were corrected after the charge had settled, and the k-mesh misses the band's extremum. It means that there is little or no barrier, and that the other is about the gap."]}, "run_times": ["structure search with the learned potential PET-MAD and D3 (165 atoms): 614 s on 16 vCPUs (AMD EPYC).", "r²SCAN+rVV10 potentials and edges of a bulk crystal in our DFT code (3 atoms): 5 s on 16 vCPUs (AMD EPYC).", "HSE06 band edges of a bulk crystal in our DFT code (3 atoms): 75 s on 16 vCPUs (AMD EPYC).", "r²SCAN+rVV10 relaxation of a slab in our DFT code, 4 runs (99 to 165 atoms): 812 to 7,804 s each on 16 vCPUs (AMD EPYC, Intel Xeon).", "r²SCAN+rVV10 single point of a slab in our DFT code, 3 runs (165 atoms): 1,822 to 3,689 s each on 60 vCPUs (AMD EPYC, Intel Xeon).", "r²SCAN+rVV10 single point of a slab in our DFT code (99 atoms): 3,161 s on 16 vCPUs (Intel Xeon).", "r²SCAN+rVV10 relaxation of a slab in our DFT code, 3 runs (66 atoms): 97 to 150 s each on 16 vCPUs (Intel Xeon).", "r²SCAN+rVV10 single point of a slab in our DFT code, 3 runs (66 atoms): 97 to 175 s each on 16 vCPUs (Intel Xeon)."]}